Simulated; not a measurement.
{"material": "I-42d CdSnAs₂(101) on F-43m HfPdSn(110)", "family": "junctions of semiconductors and insulators", "design": {"substrate": "HfPdSn", "film": "CdSnAs2", "fit": 1}, "method": "One abrupt interface between two stoichiometric slabs in vacuum, at 0 K, with the film strained to the substrate. Indices are on the axes of each space group's standard setting. Each crystal was relaxed beforehand in r²SCAN+rVV10 in VASP. The learned potential PET-MAD ranked its faces and endings, and with D3 chose the arrangement, and but for magnetic metals and some other magnets set the film's thinning and inner displacements and each slab's far face, which DFT holds as they are. r²SCAN+rVV10 in our DFT code (PAW, 480 eV, dipole correction) relaxed up to 6 Å on each side of the interface, and the same atoms of each slab alone, for up to three pairs of endings. The values are those of the pair with the highest work of separation less the cost of its two cuts, which is the potential's less what the bare slabs gain in DFT. Band edges are those of the unstrained bulk crystals in HSE06, plus any spin–orbit shift from r²SCAN in VASP, lined up by the atoms' potentials in each slab's middle, and followed to the interface along any field there.", "check_against_measurements": {"summary": "The valence offsets were compared with published measurements on 103 pairs, whatever face was measured, and the conduction offsets on 40, many of them derived from measured gaps. They were 0.91 and 0.93 eV off (root mean square). Half of the valence offsets were within 0.38 eV, but 19 missed by over 1 eV, and the worst by 3.9 eV. Sorted afterwards, those with a face that is said to be made neutral by a partly filled plane, or with a warning of a field, did no better than predicting no change, and those with a gap of over 6 eV were about 1.2 eV off. The work and the dipole are unchecked. About a fifth of the library was added after this comparison: most of its magnets, ordered alloys and semimetals, every crystal of over 24 atoms, and those with Pr, Nd or a noble gas.", "properties": {"valence offset": {"bar": "missed, with a mean error in a change of 0.92 eV, against a bar of 0.35 and 1.76 for predicting no change", "least_change_taken_as_resolved": "0.95 eV"}, "conduction offset": {"bar": "missed, with a mean error in a change of 0.70 eV, against a bar of 0.35 and 1.42 for predicting no change", "least_change_taken_as_resolved": "0.95 eV"}}}, "known_limit": "Our DFT code often warns that a k-mesh, which is shifted off Γ, lacks the crystal's symmetry. For 107 bulk crystals with that warning, the HSE06 gaps were within 0.1 eV of VASP's. Its effect on the slabs is untested.", "warnings": ["Nothing tests how far the two crystals would react in time, or whether this interface could be grown. Other faces, endings or oxygen contents can give very different values."], "caution": "Some of these results are doubtful; see the notes after them.", "substrate": {"formula": "HfPdSn", "space_group": "F-43m", "lattice_lengths_A": [6.301, 6.301, 6.301], "face": "(110)", "cells_in_the_ending": 1, "outer_planes_before_relaxing": "HfPdSn, HfPdSn at 2.2 Å", "on_the_relaxed_bare_face": "each element's outermost atom lies at a depth of 0.0 Å for Sn, 0.3 Å for Pd and 0.3 Å for Hf", "hse06_gap_eV": 0.58, "r2scan_rvv10_gap_without_spin_orbit_coupling_eV": 0.48, "spin_orbit_coupling_included": true, "bare_ionisation_energy_eV": 4.67, "bare_electron_affinity_eV": 4.09}, "film": {"formula": "CdSnAs2", "space_group": "I-42d", "lattice_lengths_A": [6.121, 6.121, 11.989], "face": "(101)", "cells_in_the_ending": 2, "outer_planes_before_relaxing": "Cd, As at 0.7 Å, Cd at 1.4 Å, As₂ at 2.1 Å", "on_the_relaxed_bare_face": "each element's outermost atom lies at a depth of 0.0 Å for As, 0.6 Å for Cd and 2.2 Å for Sn", "note": "The lattice lengths are the unstrained crystal's, and the bare levels the strained film's.", "hse06_gap_eV": 0.19, "r2scan_rvv10_gap_without_spin_orbit_coupling_eV": 0.05, "spin_orbit_coupling_included": true, "bare_ionisation_energy_eV": 4.99, "bare_electron_affinity_eV": 4.8}, "fit": "2 cells of CdSnAs₂(101) on 3 of HfPdSn(110), with [010] along [001], in 84.2 Å² and 170 atoms; the film is strained by +2.9% and −0.7% in the plane and −1.2% along its normal", "values": {"valence_offset_eV": -0.19, "conduction_offset_eV": -0.58, "work_of_separation_J_per_m2": 1.69, "shortest_distance_across_A": 2.51, "interface_dipole_eV": 0.13, "alignment": "staggered (type II), with the lower conduction edge in CdSnAs₂ and the higher valence edge in HfPdSn"}, "standard_errors": {"valence_offset_eV": 0.2, "conduction_offset_eV": 0.2, "interface_dipole_eV": 0.2}, "definitions": {"valence_offset_eV": "The film's valence edge less the substrate's.", "conduction_offset_eV": "The film's conduction edge less the substrate's.", "work_of_separation_J_per_m2": "The energy to part the interface into two relaxed slabs, with the film still strained.", "shortest_distance_across_A": "The shortest distance between an atom of the substrate and one of the film.", "interface_dipole_eV": "How far joining raises the film's levels against the substrate's, from where a common vacuum level puts them.", "standard_errors": "Rough allowances for tied endings, a field in a slab, charge in r²SCAN's bands or a semimetal's gap on the k-mesh. They aren't statistical, and leave out the method's own error."}, "search": ["the learned potential PET-MAD, with D3's dispersion, relaxed 32 placings, and has a work of separation of 1.75 J/m² for this one", "HfPdSn ends, before relaxing and in one cell of its face, in HfPdSn, HfPdSn at 2.2 Å", "CdSnAs₂(101) is made neutral by a partly filled outer plane, and ends, before relaxing and in 2 cells of its face, in Cd, As at 0.7 Å, Cd at 1.4 Å, As₂ at 2.1 Å"], "other_endings": [], "bonding": "shortest distance across 2.51 Å (As–Pd, the film's atom first); contacts within 1.17 times their covalent radii and 0.7 Å of both atoms' shortest: As–Pd 1.2 per nm² at 2.51 Å, As–Hf 4.7 per nm² at 2.60–2.80 Å, As–Sn 2.4 per nm² at 2.61–2.84 Å, Cd–Pd 2.4 per nm² at 2.66–2.91 Å, Sn–Pd 1.2 per nm² at 2.71 Å, Cd–Sn 1.2 per nm² at 2.75 Å, Cd–Hf 2.4 per nm² at 3.01–3.26 Å, Sn–Hf 1.2 per nm² at 3.36 Å", "structure": {"cell_A": [[0.0, 6.301, 0.0], [-13.367, 0.0, 0.0], [0.0, 0.0, 61.44]], "symbols": "Hf Pd Sn Hf Pd Sn Hf Pd Sn Hf Pd Sn Hf Pd Sn Hf Pd Sn Hf Pd Sn Hf Pd Sn Hf Pd Sn Hf Pd Sn Hf Pd Sn Hf Pd Sn Hf Pd Sn Hf Pd Sn Hf Pd Sn Hf Pd Sn Hf Pd Sn Hf Pd Sn Hf Pd Sn Hf Pd Sn Hf Pd Sn Hf Pd Sn Hf Pd Sn Hf Pd Sn Hf Pd Sn Hf Pd Sn Hf Pd Sn Hf Pd Sn Hf Pd Sn Hf Pd Sn Cd As Cd As As Sn Sn As As Sn Sn As As Cd Cd As As Cd Cd As As Sn Sn As As Sn Sn As As Cd Cd As As Cd Cd As As Sn Sn As As Sn Sn As As Cd Cd As As Cd Cd As As Sn Sn As As Sn Sn As As Cd Cd As As Cd Cd As As Sn Sn As As Sn Sn As As Cd As Cd", "substrate_atoms": 90, "positions_from_the_learned_potential_A": [[-6.68, 3.12, 6.85], [-4.45, 1.55, 6.82], [-6.68, 6.2, 6.54], [-8.91, 0.0, 8.92], [-6.68, 4.73, 9.0], [-8.91, 3.16, 8.97], [-6.68, 3.15, 11.2], [-8.91, 1.58, 11.2], [-6.68, 0.0, 11.2], [-4.46, 0.0, 13.43], [-6.68, 4.73, 13.43], [-8.91, 3.15, 13.43], [-6.68, 3.15, 15.65], [-8.91, 1.58, 15.65], [-6.68, 0.0, 15.65], [-8.91, 0.0, 17.88], [-6.68, 4.73, 17.88], [-4.46, 3.15, 17.88], [-6.68, 3.15, 20.11], [-4.46, 1.58, 20.11], [-6.68, 0.0, 20.11], [-8.9, 6.29, 22.32], [-6.68, 4.72, 22.33], [-8.92, 3.15, 22.32], [-6.66, 3.09, 24.51], [-8.89, 1.55, 24.52], [-6.68, 6.26, 24.57], [-8.89, 0.06, 26.88], [-6.63, 4.59, 26.7], [-8.96, 3.29, 26.58], [-2.22, 3.12, 6.85], [-13.37, 1.55, 6.82], [-2.23, 6.2, 6.54], [-4.45, 0.0, 8.92], [-2.23, 4.73, 9.0], [-4.46, 3.16, 8.97], [-2.23, 3.15, 11.2], [-4.46, 1.58, 11.2], [-2.23, 0.0, 11.2], [-0.0, 0.0, 13.43], [-2.23, 4.73, 13.43], [-4.46, 3.15, 13.43], [-2.23, 3.15, 15.65], [-4.46, 1.58, 15.65], [-2.23, 0.0, 15.65], [-4.46, 0.0, 17.88], [-2.23, 4.73, 17.88], [-0.0, 3.15, 17.88], [-2.23, 3.15, 20.11], [-0.0, 1.58, 20.11], [-2.23, 0.0, 20.11], [-4.45, 6.29, 22.33], [-2.23, 4.74, 22.35], [-4.44, 3.14, 22.32], [-2.23, 3.2, 24.63], [-4.45, 1.53, 24.52], [-2.24, 0.01, 24.6], [-4.54, 0.12, 26.94], [-2.26, 4.9, 26.92], [-4.32, 3.19, 26.67], [-11.13, 3.12, 6.85], [-8.91, 1.55, 6.82], [-11.14, 6.2, 6.54], [-13.36, 0.0, 8.92], [-11.14, 4.73, 9.0], [-0.0, 3.16, 8.97], [-11.14, 3.15, 11.2], [0.0, 1.58, 11.2], [-11.14, 0.0, 11.2], [-8.91, 0.0, 13.43], [-11.14, 4.73, 13.43], [0.0, 3.15, 13.43], [-11.14, 3.15, 15.65], [0.0, 1.58, 15.65], [-11.14, 0.0, 15.65], [0.0, 0.0, 17.88], [-11.14, 4.73, 17.88], [-8.91, 3.15, 17.88], [-11.14, 3.15, 20.11], [-8.91, 1.58, 20.11], [-11.14, 0.0, 20.11], [-0.01, 0.02, 22.36], [-11.15, 4.73, 22.31], [-0.02, 3.16, 22.33], [-11.17, 3.14, 24.51], [-0.03, 1.62, 24.59], [-11.14, 0.04, 24.52], [-0.01, 0.04, 26.78], [-11.19, 4.78, 26.63], [-0.04, 3.26, 26.86], [-4.59, 3.13, 54.34], [-3.04, 5.03, 54.9], [-1.28, 3.59, 53.57], [-12.33, 4.86, 53.48], [-6.05, 1.31, 53.34], [-10.59, 3.42, 52.22], [-3.88, 6.21, 52.74], [-1.85, 1.49, 52.06], [-8.36, 4.68, 52.33], [-13.16, 6.3, 51.43], [-6.5, 3.05, 51.39], [-11.07, 1.43, 50.67], [-4.48, 4.63, 50.7], [-8.98, 6.1, 50.13], [-2.44, 3.1, 50.02], [-0.41, 4.72, 49.4], [-7.11, 1.53, 49.36], [-11.79, 3.09, 48.72], [-5.1, 6.24, 48.72], [-9.75, 4.65, 48.01], [-3.07, 1.5, 48.01], [-7.73, 3.09, 47.36], [-1.05, 6.25, 47.36], [-12.39, 1.48, 46.69], [-5.71, 4.63, 46.69], [-10.38, 6.24, 46.01], [-3.7, 3.09, 46.01], [-8.37, 1.52, 45.36], [-1.69, 4.67, 45.36], [-6.36, 6.22, 44.67], [-13.05, 3.07, 44.67], [-11.05, 4.69, 44.0], [-4.36, 1.54, 44.0], [-9.02, 3.09, 43.33], [-2.34, 6.24, 43.33], [-6.99, 4.65, 42.62], [-0.31, 1.5, 42.62], [-4.97, 3.09, 41.97], [-11.65, 6.25, 41.97], [-9.63, 1.48, 41.31], [-2.94, 4.63, 41.31], [-7.62, 6.24, 40.63], [-0.93, 3.09, 40.63], [-5.61, 1.52, 39.98], [-12.29, 4.67, 39.98], [-3.6, 6.22, 39.28], [-10.28, 3.07, 39.28], [-8.28, 4.69, 38.61], [-1.6, 1.54, 38.61], [-6.26, 3.09, 37.94], [-12.94, 6.24, 37.94], [-4.23, 4.65, 37.24], [-10.91, 1.5, 37.24], [-2.21, 3.09, 36.59], [-8.89, 6.25, 36.59], [-6.86, 1.48, 35.92], [-0.18, 4.63, 35.92], [-4.85, 6.24, 35.24], [-11.54, 3.09, 35.24], [-2.85, 1.52, 34.59], [-9.53, 4.67, 34.59], [-0.84, 6.22, 33.9], [-7.52, 3.07, 33.9], [-5.45, 4.62, 33.17], [-12.33, 1.62, 33.2], [-3.33, 3.13, 32.52], [-10.33, 0.05, 32.78], [-1.43, 4.8, 31.62], [-8.14, 1.31, 32.11], [-12.77, 3.18, 31.13], [-6.06, 0.01, 31.22], [-4.04, 1.55, 30.48], [-10.54, 4.53, 30.93], [-2.29, 6.08, 29.38], [-8.32, 3.12, 30.27], [-0.14, 1.49, 29.06], [-6.68, 6.27, 28.56], [-11.36, 5.99, 29.01], [-9.82, 1.83, 28.57], [-5.95, 2.62, 28.78]], "relaxed_positions_A": [[-6.68, 3.12, 6.85], [-4.45, 1.55, 6.82], [-6.68, 6.2, 6.54], [-8.91, 0.0, 8.92], [-6.68, 4.73, 9.0], [-8.91, 3.16, 8.97], [-6.68, 3.15, 11.2], [-8.91, 1.58, 11.2], [-6.68, 0.0, 11.2], [-4.46, 0.0, 13.43], [-6.68, 4.73, 13.43], [-8.91, 3.15, 13.43], [-6.68, 3.15, 15.65], [-8.91, 1.58, 15.65], [-6.68, 0.0, 15.65], [-8.91, 0.0, 17.88], [-6.68, 4.73, 17.88], [-4.46, 3.15, 17.88], [-6.68, 3.15, 20.11], [-4.46, 1.58, 20.11], [-6.68, 0.0, 20.11], [-8.91, 6.29, 22.33], [-6.67, 4.72, 22.33], [-8.91, 3.14, 22.33], [-6.67, 3.1, 24.54], [-8.9, 1.54, 24.54], [-6.68, 6.27, 24.57], [-8.94, 0.07, 26.87], [-6.64, 4.62, 26.71], [-8.96, 3.3, 26.6], [-2.22, 3.12, 6.85], [-13.37, 1.55, 6.82], [-2.23, 6.2, 6.54], [-4.45, 0.0, 8.92], [-2.23, 4.73, 9.0], [-4.46, 3.16, 8.97], [-2.23, 3.15, 11.2], [-4.46, 1.58, 11.2], [-2.23, 0.0, 11.2], [0.0, 0.0, 13.43], [-2.23, 4.73, 13.43], [-4.46, 3.15, 13.43], [-2.23, 3.15, 15.65], [-4.46, 1.58, 15.65], [-2.23, 0.0, 15.65], [-4.46, 0.0, 17.88], [-2.23, 4.73, 17.88], [0.0, 3.15, 17.88], [-2.23, 3.15, 20.11], [0.0, 1.58, 20.11], [-2.23, 0.0, 20.11], [-4.45, 6.3, 22.35], [-2.23, 4.74, 22.35], [-4.44, 3.15, 22.34], [-2.22, 3.2, 24.63], [-4.46, 1.56, 24.56], [-2.24, 0.03, 24.6], [-4.55, 0.15, 26.96], [-2.25, 4.95, 26.93], [-4.31, 3.26, 26.69], [-11.13, 3.12, 6.85], [-8.91, 1.55, 6.82], [-11.14, 6.2, 6.54], [-13.36, 0.0, 8.92], [-11.14, 4.73, 9.0], [0.0, 3.16, 8.97], [-11.14, 3.15, 11.2], [0.0, 1.58, 11.2], [-11.14, 0.0, 11.2], [-8.91, 0.0, 13.43], [-11.14, 4.73, 13.43], [0.0, 3.15, 13.43], [-11.14, 3.15, 15.65], [0.0, 1.58, 15.65], [-11.14, 0.0, 15.65], [0.0, 0.0, 17.88], [-11.14, 4.73, 17.88], [-8.91, 3.15, 17.88], [-11.14, 3.15, 20.11], [-8.91, 1.58, 20.11], [-11.14, 0.0, 20.11], [-0.01, 0.01, 22.36], [-11.15, 4.72, 22.32], [-0.02, 3.16, 22.34], [-11.17, 3.13, 24.51], [-0.02, 1.62, 24.61], [-11.15, 0.03, 24.51], [0.02, 0.07, 26.83], [-11.19, 4.78, 26.62], [-0.05, 3.29, 26.83], [-4.59, 3.11, 54.36], [-3.05, 5.01, 54.91], [-1.28, 3.57, 53.59], [-12.34, 4.84, 53.5], [-6.06, 1.29, 53.36], [-10.6, 3.4, 52.24], [-3.89, 6.19, 52.75], [-1.85, 1.47, 52.07], [-8.36, 4.66, 52.35], [-13.17, 6.28, 51.44], [-6.51, 3.03, 51.41], [-11.07, 1.41, 50.68], [-4.49, 4.61, 50.71], [-8.98, 6.08, 50.14], [-2.44, 3.07, 50.04], [-0.42, 4.7, 49.41], [-7.11, 1.51, 49.37], [-11.79, 3.07, 48.73], [-5.11, 6.22, 48.73], [-9.76, 4.63, 48.02], [-3.07, 1.48, 48.02], [-7.74, 3.07, 47.38], [-1.06, 6.22, 47.38], [-12.39, 1.46, 46.71], [-5.71, 4.61, 46.71], [-10.39, 6.22, 46.03], [-3.7, 3.07, 46.03], [-8.38, 1.5, 45.38], [-1.7, 4.65, 45.38], [-6.37, 6.2, 44.68], [-13.05, 3.05, 44.68], [-11.05, 4.67, 44.01], [-4.37, 1.52, 44.01], [-9.03, 3.07, 43.34], [-2.34, 6.22, 43.34], [-6.99, 4.63, 42.64], [-0.31, 1.48, 42.64], [-4.97, 3.07, 41.99], [-11.66, 6.22, 41.99], [-9.63, 1.46, 41.32], [-2.95, 4.61, 41.32], [-7.62, 6.22, 40.64], [-0.94, 3.07, 40.64], [-5.61, 1.5, 39.99], [-12.3, 4.65, 39.99], [-3.6, 6.2, 39.3], [-10.29, 3.05, 39.3], [-8.29, 4.67, 38.63], [-1.6, 1.52, 38.63], [-6.26, 3.07, 37.96], [-12.95, 6.22, 37.96], [-4.23, 4.63, 37.25], [-10.91, 1.48, 37.25], [-2.21, 3.07, 36.6], [-8.89, 6.22, 36.6], [-6.87, 1.46, 35.93], [-0.18, 4.61, 35.93], [-4.86, 6.22, 35.25], [-11.54, 3.07, 35.25], [-2.85, 1.5, 34.61], [-9.53, 4.65, 34.61], [-0.84, 6.2, 33.91], [-7.52, 3.05, 33.91], [-5.44, 4.61, 33.17], [-12.34, 1.62, 33.23], [-3.29, 3.14, 32.51], [-10.32, 0.09, 32.81], [-1.4, 4.82, 31.61], [-8.12, 1.29, 32.12], [-12.75, 3.16, 31.14], [-6.04, 0.01, 31.2], [-4.01, 1.55, 30.46], [-10.52, 4.5, 31.01], [-2.25, 6.11, 29.37], [-8.35, 3.13, 30.3], [-0.12, 1.54, 29.06], [-6.72, 6.32, 28.56], [-11.33, 5.91, 29.03], [-9.82, 1.82, 28.57], [-6.0, 2.68, 28.78]], "largest_force_eV_per_A": 0.027}, "notes_on_the_results": {"warnings": ["CdSnAs₂'s bare levels, and so the dipole, are those of its partly filled plane, and may be far from a real surface's. So may the line-up, where the crystals hardly bond.", "r²SCAN inverts CdSnAs₂'s bands, at least with spin–orbit coupling, so its shifts are those of its p and s levels at Γ, which were told apart once beforehand. Its edges are less sure for that.", "In r²SCAN's narrower gaps the two crystals' bands overlap, so charge that passes between them may make the offsets too small.", "The joined cell has rearranged, moving an atom of Cd in CdSnAs₂ by 3.5 Å, and another search could end elsewhere.", "Alone, the slab of CdSnAs₂ has rearranged, moving an atom of Cd by 1.2 Å. Its bare levels are that slab's, and the work is measured against it."]}, "run_times": ["structure search with the learned potential PET-MAD and D3 (170 atoms): 459 s on 16 vCPUs (AMD EPYC).", "r²SCAN+rVV10 potentials and edges of a bulk crystal in our DFT code, 2 runs (3 to 8 atoms): 7 to 12 s each on 16 vCPUs (AMD EPYC, Intel Xeon).", "HSE06 band edges of a bulk crystal in our DFT code, 2 runs (3 to 8 atoms): 8 to 13 s each on 16 vCPUs (AMD EPYC).", "r²SCAN+rVV10 relaxation of a slab in our DFT code, 3 runs (80 to 170 atoms): 273 to 2,184 s each on 16 vCPUs (Intel Xeon).", "r²SCAN+rVV10 single point of a slab in our DFT code, 3 runs (80 to 170 atoms): 114 to 639 s each on 16 vCPUs (Intel Xeon)."]}